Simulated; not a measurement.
{"formula": "Y3Mn2C6", "space_group": "P6_3/m", "property": "orbital make-up of the electronic states", "method": {"name": "r²SCAN, with Löwdin's projections of the states", "program": "our DFT code", "known_error": "In our tests on 61 crystals, our DFT code and VASP agreed within 0.05 eV on a centre and 1 point on a share nine times in ten, but another choice of orbitals often changes a share by 10 to 60% of itself, and typically moves a centre by 0.1 eV, or by 0.3 for an early metal's d and 0.7 for a metal's p."}, "notes": ["Our DFT code projects the states on free atoms' orbitals, made orthogonal by Löwdin's method, and our own script averages over energy, so counts and shares are approximate.", "A shell's centre is the mean energy of the middle 80% of its filled states, over all its element's atoms, and its marks are the means around their 10% and 90% points. Its count includes its share of the bonds, so a formally empty shell has one too.", "Energies are from the Fermi level, and states are counted down to −12 eV, or −17 for Y 4d and C 2p. A shell may have gaps between its marks, so its centre is a mean and needn't be a level. Weight in a distant band can pull a mark far out, and the centre too.", "Densities of states are of both spins, and are converged to about 5%, except beside narrow peaks and in dips. Those at the Fermi level are averaged over about 0.1 eV, so beside a steep edge they take in its tail.", "The rest of the states lies in shells that aren't named, such as most elements' outer s, or in no orbital, as between the atoms. Most metals' empty p shells aren't projected on, so their neighbours' counts and shares take in part of that weight.", "The d shell of Y is wide enough to take in part of the neighbours' states, so its weight in the filled states and at the Fermi level can be too high.", "The remaining notes are on the crystal's structure and ground state.", "r²SCAN can give a metal moments that are too large, or that the real one lacks, and can choose the wrong order."], "values": {"filled_shells": {"Y 4d": {"electrons_per_atom": 1.9, "centre_eV": -3.8, "lower_mark_eV": -11.1, "upper_mark_eV": -0.8}, "Mn 3d": {"electrons_per_atom": 5.7, "centre_eV": -2.71, "lower_mark_eV": -6.3, "upper_mark_eV": -0.8}, "C 2p": {"electrons_per_atom": 3.2, "centre_eV": -5.29, "lower_mark_eV": -10.1, "upper_mark_eV": -1.7}}, "states_at_the_fermi_level_per_eV_per_atom": 0.19, "mean_states_per_eV_per_atom_in_ranges_from_the_fermi_level": {"−1.5 to 0 eV": 0.39, "−0.3 to 0 eV": 0.2, "0 to 0.3 eV": 0.25, "0 to 1.5 eV": 0.41}, "shares_at_the_fermi_level_percent": {"Mn 3d": 35, "Y 4d": 29, "C 2p": 27, "the rest": 9}, "states_at_the_fermi_level_per_eV_per_atom_of_its_element": {"Y 4d": 0.21, "Mn 3d": 0.38, "C 2p": 0.096}}, "structure": {"cell": {"a": 8.104, "c": 4.984}, "sites": [["Y", "6h", 0.3794, 0.0637, 0.25], ["Mn", "2b", 0, 0, 0], ["Mn", "2c", "1/3", "2/3", 0.25], ["C", "6h", 0.0341, 0.8056, 0.25], ["C", "6h", 0.1359, 0.7139, 0.25]], "relaxed_in": "r²SCAN", "starting_structure": "a guess, made by putting other elements into another crystal's structure, and relaxing or resizing it with learned potentials"}, "ground_state": {"method": "r²SCAN", "program": "our DFT code", "energy_above_hull_meV_per_atom": 15, "magnetic_order": "ferromagnetic"}, "notes_on_the_results": {"notes": ["Within 1.5 eV of the Fermi level the density of states, per eV and atom and averaged over about 0.1 eV, is highest (0.70) at −1.40 eV. It stays above half of that from −2.48 to −0.98 eV, which reaches beyond those 1.5 eV. Within 1.5 eV of the Fermi level it is lowest (0.18) at +0.45 eV."]}, "run_times": {"this_property": ["Our DFT code, r²SCAN single point with density of states (22 atoms, 175 k-points, 1,300-point k-mesh for the density of states, spin-polarised): 72 s on 16 vCPUs (AMD EPYC)."]}}